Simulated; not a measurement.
{"material": "R-3m NaYS₂(10-14) on P-4m2 AlInP₂(001) [zincblende (100)]", "family": "junctions of semiconductors and insulators", "design": {"substrate": "AlInP2", "film": "NaYS2", "fit": 1}, "method": "One abrupt interface between two stoichiometric slabs in vacuum, at 0 K, with the film strained to the substrate. Indices are on the axes of each space group's standard setting. Each crystal was relaxed beforehand in r²SCAN+rVV10 in VASP. The learned potential PET-MAD ranked its faces and endings, and with D3 chose the arrangement, and but for magnetic metals and some other magnets set the film's thinning and inner displacements and each slab's far face, which DFT holds as they are. r²SCAN+rVV10 in our DFT code (PAW, 480 eV, dipole correction) relaxed up to 6 Å on each side of the interface, and the same atoms of each slab alone, for up to three pairs of endings. The values are those of the pair with the highest work of separation less the cost of its two cuts, which is the potential's less what the bare slabs gain in DFT. Band edges are those of the unstrained bulk crystals in HSE06, plus any spin–orbit shift from r²SCAN in VASP, lined up by the atoms' potentials in each slab's middle, and followed to the interface along any field there.", "check_against_measurements": {"summary": "The valence offsets were compared with published measurements on 103 pairs, whatever face was measured, and the conduction offsets on 40, many of them derived from measured gaps. They were 0.91 and 0.93 eV off (root mean square). Half of the valence offsets were within 0.38 eV, but 19 missed by over 1 eV, and the worst by 3.9 eV. Sorted afterwards, those with a face that is said to be made neutral by a partly filled plane, or with a warning of a field, did no better than predicting no change, and those with a gap of over 6 eV were about 1.2 eV off. The work and the dipole are unchecked. About a fifth of the library was added after this comparison: most of its magnets, ordered alloys and semimetals, every crystal of over 24 atoms, and those with Pr, Nd or a noble gas.", "properties": {"valence offset": {"bar": "missed, with a mean error in a change of 0.92 eV, against a bar of 0.35 and 1.76 for predicting no change", "least_change_taken_as_resolved": "0.95 eV"}, "conduction offset": {"bar": "missed, with a mean error in a change of 0.70 eV, against a bar of 0.35 and 1.42 for predicting no change", "least_change_taken_as_resolved": "0.95 eV"}}}, "warnings": ["Under this face, AlInP₂'s ordered cell has planes with unlike shares of In and Al, where a random alloy's are alike. So its bare levels and the values belong to this ordering and ending, and needn't be the alloy's.", "AlInP₂ is a small ordered cell, which stands for a crystal whose mixed atoms are usually disordered. Its gap and band edges may differ from a random one's by a few tenths of an eV.", "Nothing tests how far the two crystals would react in time, or whether this interface could be grown. Other faces, endings or oxygen contents can give very different values."], "caution": "Some of these results are doubtful; see the notes after them.", "substrate": {"formula": "AlInP2", "space_group": "P-4m2", "lattice_lengths_A": [4.0, 4.0, 5.688], "face": "(001)", "cells_in_the_ending": 2, "outer_planes_before_relaxing": "In, P₂ at 1.5 Å, Al₂ at 2.8 Å", "on_the_relaxed_bare_face": "each element's outermost atom lies at a depth of 0.0 Å for In, 0.3 Å for P and 1.7 Å for Al", "hse06_gap_eV": 2.19, "r2scan_rvv10_gap_without_spin_orbit_coupling_eV": 1.84, "spin_orbit_coupling_included": true, "bare_ionisation_energy_eV": 5.24, "bare_electron_affinity_eV": 3.05}, "film": {"formula": "NaYS2", "space_group": "R-3m", "lattice_lengths_A": [3.959, 3.959, 19.667], "face": "(10-14)", "cells_in_the_ending": 1, "outer_planes_before_relaxing": "NaYS₂, NaYS₂ at 2.9 Å", "on_the_relaxed_bare_face": "each element's outermost atom lies at a depth of 0.0 Å for S, 0.1 Å for Na and 0.3 Å for Y", "note": "The lattice lengths are the unstrained crystal's, and the bare levels the strained film's.", "hse06_gap_eV": 3.18, "r2scan_rvv10_gap_without_spin_orbit_coupling_eV": 2.63, "spin_orbit_coupling_included": true, "bare_ionisation_energy_eV": 5.79, "bare_electron_affinity_eV": 2.61}, "fit": "2 cells of NaYS₂(10-14) on 4 of AlInP₂(001), with [20-2-1] along [010], in 64.0 Å² and 120 atoms; the film is strained by +1.0% and +0.1% in the plane and +0.0% along its normal", "values": {"valence_offset_eV": -1.33, "conduction_offset_eV": -0.34, "work_of_separation_J_per_m2": 0.91, "shortest_distance_across_A": 2.72, "interface_dipole_eV": -0.77, "alignment": "staggered (type II), with the lower conduction edge in NaYS₂ and the higher valence edge in AlInP₂"}, "standard_errors": {}, "definitions": {"valence_offset_eV": "The film's valence edge less the substrate's.", "conduction_offset_eV": "The film's conduction edge less the substrate's.", "work_of_separation_J_per_m2": "The energy to part the interface into two relaxed slabs, with the film still strained.", "shortest_distance_across_A": "The shortest distance between an atom of the substrate and one of the film.", "interface_dipole_eV": "How far joining raises the film's levels against the substrate's, from where a common vacuum level puts them."}, "search": ["the learned potential PET-MAD, with D3's dispersion, relaxed 32 placings, and has a work of separation of 0.97 J/m² for this one", "AlInP₂(001) is made neutral by a partly filled outer plane, and ends, before relaxing and in 2 cells of its face, in In, P₂ at 1.5 Å, Al₂ at 2.8 Å", "NaYS₂ ends, before relaxing and in one cell of its face, in NaYS₂, NaYS₂ at 2.9 Å", "AlInP₂'s indices are on its ordered cell's axes, and its (001) is the (100) face of its parent zincblende"], "other_endings": [], "bonding": "shortest distance across 2.72 Å (S–In, the film's atom first); contacts within 1.17 times their covalent radii and 0.7 Å of both atoms' shortest: S–In 3.1 per nm² at 2.72–2.76 Å, Na–P 3.1 per nm² at 2.93 Å, Y–P 3.1 per nm² at 2.94 Å, Na–In 3.1 per nm² at 3.14 Å, Y–In 3.1 per nm² at 3.28 Å", "structure": {"cell_A": [[0.0, 7.999, 0.0], [-7.999, 0.0, 0.0], [0.0, 0.0, 53.76]], "symbols": "In P P Al Al P P In In P P Al Al P P In In P P Al Al P P In In P P Al Al P P In In P P Al Al P P In In P P Al Al P P In In P P Al Al P P In In P P Al Al P P In S Na Y S S Na Y S S Na Y S S Na Y S S Na Y S S Na Y S S Na Y S S Na Y S S Na Y S S Na Y S S Na Y S S Na Y S S Na Y S S Na Y S", "substrate_atoms": 64, "positions_from_the_learned_potential_A": [[-0.0, 0.01, 6.9], [-0.0, 5.65, 7.2], [-0.0, 2.36, 7.2], [-6.0, 2.0, 8.56], [-6.0, 6.0, 8.56], [-5.98, 4.0, 9.88], [-2.02, 4.0, 9.88], [0.0, 0.0, 11.43], [0.0, 4.0, 11.43], [-0.0, 6.0, 12.97], [0.0, 2.0, 12.97], [-6.0, 2.0, 14.27], [-6.0, 6.0, 14.27], [-6.0, 4.0, 15.56], [-2.0, 4.0, 15.56], [0.0, 0.0, 17.11], [0.0, 4.0, 17.11], [-0.0, 6.0, 18.66], [0.0, 2.0, 18.66], [-6.0, 2.0, 19.96], [-6.0, 6.0, 19.96], [-6.0, 4.0, 21.25], [-2.0, 4.0, 21.25], [-8.0, 7.99, 22.82], [-8.0, 4.02, 22.78], [-8.0, 5.98, 24.35], [-0.0, 2.03, 24.3], [-6.04, 2.06, 25.63], [-6.02, 5.96, 25.68], [-5.71, 3.99, 27.01], [-2.29, 3.99, 27.0], [-0.0, 3.73, 27.79], [-4.0, 4.01, 6.9], [-4.0, 1.65, 7.2], [-4.0, 6.36, 7.2], [-2.0, 6.0, 8.56], [-2.0, 2.0, 8.56], [-1.98, 8.0, 9.88], [-6.02, 0.0, 9.88], [-4.0, 4.0, 11.43], [-4.0, 0.0, 11.43], [-4.0, 2.0, 12.97], [-4.0, 6.0, 12.97], [-2.0, 6.0, 14.27], [-2.0, 2.0, 14.27], [-2.0, 0.0, 15.56], [-6.0, 0.0, 15.56], [-4.0, 4.0, 17.11], [-4.0, 0.0, 17.11], [-4.0, 2.0, 18.66], [-4.0, 6.0, 18.66], [-2.0, 6.0, 19.96], [-2.0, 2.0, 19.96], [-2.0, 0.0, 21.25], [-6.0, 0.0, 21.25], [-4.0, 4.01, 22.84], [-4.0, 7.99, 22.8], [-4.0, 1.97, 24.36], [-4.0, 6.02, 24.38], [-1.98, 5.96, 25.68], [-1.97, 2.06, 25.63], [-1.66, 0.02, 26.95], [-6.34, 0.02, 26.95], [-4.0, 0.32, 27.44], [-4.0, 2.41, 46.86], [-2.0, 0.31, 46.75], [-2.0, 4.18, 46.58], [-4.0, 6.1, 46.67], [-2.0, 4.35, 43.95], [-4.0, 2.23, 43.95], [-4.0, 6.26, 43.94], [-2.0, 0.13, 43.86], [-4.0, 6.31, 41.19], [-2.0, 4.2, 41.12], [-2.0, 0.2, 41.12], [-4.0, 2.09, 41.05], [-2.0, 0.27, 38.38], [-4.0, 6.16, 38.3], [-4.0, 2.16, 38.3], [-2.0, 4.05, 38.23], [-4.0, 2.23, 35.56], [-2.0, 0.12, 35.49], [-2.0, 4.12, 35.49], [-4.0, 6.01, 35.42], [-2.03, 4.19, 32.75], [-4.0, 2.04, 32.7], [-4.0, 6.12, 32.69], [-1.96, 7.97, 32.62], [-4.0, 6.24, 29.94], [-5.72, 4.01, 29.94], [-6.1, 0.04, 29.91], [-4.0, 1.76, 29.71], [-8.0, 2.41, 46.86], [-6.0, 0.31, 46.75], [-6.0, 4.18, 46.58], [-8.0, 6.1, 46.67], [-6.0, 4.35, 43.95], [-0.0, 2.23, 43.95], [-8.0, 6.26, 43.94], [-6.0, 0.13, 43.86], [-8.0, 6.31, 41.19], [-6.0, 4.2, 41.12], [-6.0, 0.2, 41.12], [-8.0, 2.09, 41.05], [-6.0, 0.27, 38.38], [-8.0, 6.16, 38.3], [-8.0, 2.16, 38.3], [-6.0, 4.05, 38.23], [-8.0, 2.23, 35.56], [-6.0, 0.12, 35.49], [-6.0, 4.12, 35.49], [-8.0, 6.01, 35.42], [-5.96, 4.19, 32.75], [-0.0, 2.11, 32.7], [-8.0, 6.03, 32.69], [-6.04, 7.97, 32.62], [-8.0, 6.05, 29.95], [-2.28, 4.01, 29.94], [-1.9, 0.03, 29.91], [-0.0, 2.05, 29.84]], "relaxed_positions_A": [[-0.0, 0.01, 6.9], [-0.0, 5.65, 7.2], [-0.0, 2.36, 7.2], [-6.0, 2.0, 8.56], [-6.0, 6.0, 8.56], [-5.98, 4.0, 9.88], [-2.02, 4.0, 9.88], [0.0, 0.0, 11.43], [0.0, 4.0, 11.43], [0.0, 6.0, 12.97], [0.0, 2.0, 12.97], [-6.0, 2.0, 14.27], [-6.0, 6.0, 14.27], [-6.0, 4.0, 15.56], [-2.0, 4.0, 15.56], [0.0, 0.0, 17.11], [0.0, 4.0, 17.11], [0.0, 6.0, 18.66], [0.0, 2.0, 18.66], [-6.0, 2.0, 19.96], [-6.0, 6.0, 19.96], [-6.0, 4.0, 21.25], [-2.0, 4.0, 21.25], [-8.0, 7.98, 22.8], [-8.0, 4.02, 22.77], [-8.0, 5.98, 24.35], [-0.0, 2.03, 24.3], [-6.04, 2.07, 25.64], [-6.02, 5.95, 25.68], [-5.69, 3.99, 27.02], [-2.31, 3.99, 27.02], [-0.0, 3.8, 27.8], [-4.0, 4.01, 6.9], [-4.0, 1.65, 7.2], [-4.0, 6.36, 7.2], [-2.0, 6.0, 8.56], [-2.0, 2.0, 8.56], [-1.98, 8.0, 9.88], [-6.02, 0.0, 9.88], [-4.0, 4.0, 11.43], [-4.0, 0.0, 11.43], [-4.0, 2.0, 12.97], [-4.0, 6.0, 12.97], [-2.0, 6.0, 14.27], [-2.0, 2.0, 14.27], [-2.0, 0.0, 15.56], [-6.0, 0.0, 15.56], [-4.0, 4.0, 17.11], [-4.0, 0.0, 17.11], [-4.0, 2.0, 18.66], [-4.0, 6.0, 18.66], [-2.0, 6.0, 19.96], [-2.0, 2.0, 19.96], [-2.0, 0.0, 21.25], [-6.0, 0.0, 21.25], [-4.0, 4.01, 22.82], [-4.0, 7.99, 22.8], [-4.0, 1.98, 24.36], [-4.0, 6.02, 24.38], [-1.98, 5.95, 25.68], [-1.96, 2.07, 25.64], [-1.64, 0.01, 26.97], [-6.36, 0.01, 26.97], [-4.0, 0.32, 27.39], [-4.0, 2.41, 46.88], [-2.0, 0.3, 46.77], [-2.0, 4.17, 46.6], [-4.0, 6.09, 46.69], [-2.0, 4.34, 43.97], [-4.0, 2.22, 43.97], [-4.0, 6.26, 43.97], [-2.0, 0.13, 43.88], [-4.0, 6.3, 41.21], [-2.0, 4.19, 41.14], [-2.0, 0.19, 41.14], [-4.0, 2.08, 41.07], [-2.0, 0.26, 38.4], [-4.0, 6.15, 38.33], [-4.0, 2.15, 38.33], [-2.0, 4.04, 38.26], [-4.0, 2.22, 35.58], [-2.0, 0.12, 35.51], [-2.0, 4.12, 35.51], [-4.0, 6.01, 35.44], [-2.03, 4.18, 32.78], [-4.0, 2.03, 32.7], [-4.0, 6.12, 32.69], [-1.96, 7.96, 32.63], [-4.0, 6.23, 29.96], [-5.72, 4.0, 29.96], [-6.09, 0.04, 29.9], [-4.0, 1.76, 29.74], [-8.0, 2.41, 46.88], [-6.0, 0.3, 46.77], [-6.0, 4.17, 46.6], [-8.0, 6.09, 46.69], [-6.0, 4.34, 43.97], [-0.0, 2.22, 43.97], [-8.0, 6.26, 43.97], [-6.0, 0.13, 43.88], [-8.0, 6.3, 41.21], [-6.0, 4.19, 41.14], [-6.0, 0.19, 41.14], [-8.0, 2.08, 41.07], [-6.0, 0.26, 38.4], [-8.0, 6.15, 38.33], [-8.0, 2.15, 38.33], [-6.0, 4.04, 38.26], [-8.0, 2.22, 35.58], [-6.0, 0.12, 35.51], [-6.0, 4.12, 35.51], [-8.0, 6.01, 35.44], [-5.97, 4.18, 32.78], [-0.0, 2.1, 32.7], [-8.0, 6.03, 32.69], [-6.04, 7.96, 32.63], [-8.0, 6.04, 29.95], [-2.28, 4.0, 29.96], [-1.91, 0.04, 29.9], [0.0, 2.03, 29.86]], "largest_force_eV_per_A": 0.072}, "notes_on_the_results": {"known_limit": "Our DFT code often warns that a k-mesh, which is shifted off Γ, lacks the crystal's symmetry. For 107 bulk crystals with that warning, the HSE06 gaps were within 0.1 eV of VASP's. Its effect on the slabs is untested. ", "warnings": ["AlInP₂'s bare levels, and so the dipole, are those of its partly filled plane, and may be far from a real surface's. So may the line-up, where the crystals hardly bond."]}, "run_times": ["structure search with the learned potential PET-MAD and D3 (120 atoms): 223 s on 16 vCPUs (AMD EPYC).", "r²SCAN+rVV10 potentials and edges of a bulk crystal in our DFT code, 2 runs (4 atoms): 5 to 6 s each on 16 vCPUs (AMD EPYC).", "HSE06 band edges of a bulk crystal in our DFT code, 2 runs (4 atoms): 6 to 7 s each on 16 vCPUs (AMD EPYC).", "r²SCAN+rVV10 relaxation of a slab in our DFT code, 3 runs (56 to 120 atoms): 17 to 117 s each on 16 vCPUs (AMD EPYC, Intel Xeon).", "r²SCAN+rVV10 single point of a slab in our DFT code, 3 runs (56 to 120 atoms): 37 to 149 s each on 16 vCPUs (AMD EPYC, Intel Xeon)."]}